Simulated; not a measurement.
{"reaction": "HfCpCl3 + Si(CH3)(OSiH3)3 → Hf(CH3)CpCl2 + SiCl(OSiH3)3", "site": "Si(CH3)(OSiH3)3 stands for a methyl. The surface is a low-k SiOCH.", "what": "Exchange. It breaks Hf–Cl and Si–C, and makes Hf–C and Si–Cl.", "abbreviations": {"Cp": "cyclopentadienyl, C5H5"}, "about": "In area-selective deposition, unwanted growth often starts at a few sites or flaws of the surface that should stay bare. This is one first reaction at such a site, of a precursor, a fragment of one, an inhibitor, a co-reactant or a by-product. The second reactant is a small molecule that stands for one site of a surface, and its other groups only cap the bonds that would go on into the solid. It's free in the gas, so it lacks the solid's stiffness, crowding and neighbouring sites, and a cap that bends round and binds can set a value or a trend. Each molecule is taken as a monomer, though some dimerise, as many of Al's do. The entropies and rates are those of two free molecules, so they don't give a chance of sticking to a surface. The reaction was listed by rule, so the same pair may react faster in another way, and its molecules may never have been made. A complex may be held by a cap, and needn't be the lowest. Formulas show which atoms were joined at the start, and no multiple bonds.", "method": {"program": "PySCF 2.15.1, in Gaussian basis sets with density fitting. Elements beyond Kr have scalar-relativistic core potentials, and lighter ones no relativity.", "search": "The learned potential OrbMol-v2 searched each molecule's shapes, conformers and spins. It sought the path from random guesses with the bonds half made, and by drawing the free molecules together, and followed each saddle down on both sides. Isomers of one complex are taken to interconvert freely.", "structures": "The lowest few forms of each molecule and the lowest path's saddles were relaxed in ωB97X-D3(BJ), in def2-TZVP with def2-SVP on C and H. So were that path's intermediates, and the reactants' complex and the deepest one where the potential binds them by over 34 kJ/mol, in one whole spin. That functional also gave the harmonic vibrations (by finite differences), the dipoles, the Mayer bond orders and the Hirshfeld charges, whose free atoms are spherical, spin-restricted Hartree–Fock ones.", "energies": "Single points on those structures in def2-TZVPD, with no counterpoise correction. ωB97M-V is the main method, and each molecule has the spin that is lowest in it. Open shells are unrestricted, and so is a singlet saddle, pair's complex or molecule with a partly filled d shell, where ωB97X-D3(BJ) finds that lower. Those states were tested for stability only in that functional, from which the others start. The d⁰ molecules of Cr, Ru and Os were tested too, unless a doubt says otherwise, but are taken as open shells only where all four functionals prefer that by 8 kJ/mol or more, since exact exchange favours it. Other singlet molecules are restricted and untested. r²SCAN has no exact exchange, and usually puts barriers too low. Spin–orbit coupling is left out, but for the levels of free O, OH and halogen atoms, which are from separate first-order PBE0 runs in our DFT code.", "CCSD(T)": "On restricted Hartree–Fock orbitals with a frozen core, in def2-TZVPP, plus MP2's change on going to def2-QZVPP. It isn't extrapolated to a complete basis. Transition metals' outer s and p shells, and the d shells of Ga to Br and In to I, are correlated in these valence bases with no counterpoise correction, which overbinds their saddles and complexes (by up to 26 kJ/mol, or 39%, in a few tests in MP2).", "thermal_terms": "Ideal gases at 1 bar, of rigid rotors with unscaled harmonic vibrations, each in one conformer. The entropy of modes under about 100 cm⁻¹ is damped by Grimme's formula. All the methods share these terms.", "rates": "Transition-state theory from the free reactants over each saddle, with Eckart's tunnelling. That is in series with their meeting, as hard spheres 5 Å across, and with the products' parting, by detailed balance with such a meeting (or for a single product, with its falling apart at kT/h). They're forward rates, in the limit of high pressure, with any complex in a steady state. An error of 10 kJ/mol changes one eightfold at 300 °C. The shared entropies' error can be tenfold too, and isn't in the spread."}, "known_errors": ["Against measurements on small molecules, ωB97M-V missed three of our five marks. Its reaction enthalpies are off by 7 kJ/mol on average (8%) in 27 cases with no transition metal, which passed, and by 20 (24%) in 14 with one, which missed. Its 16 rates of abstraction are off threefold on average, which passed. Its 12 other rates are off twentyfold, and their changes between like cases by 106%, which missed. The worst are its only two of transition metals: Ti(NMe2)4 with NH3 is ten million times too slow, for no known reason, and Fe(CO)4 with H2, which changes spin, 20,000 times too fast. Its 20 activation energies are off by 7 kJ/mol (42%), which missed. In that order CCSD(T), which lacks that Ti case, is off by 6%, 16%, elevenfold, eightfold and 21%. Four more cases have no calculated rate. Nearly all the rates are of silanes and germanes, and none is of Mo, W, Ru, Rh or Ir, nor of an exchange between centres, a silylation, an addition to an oxo or a transfer of O.", "In 47 random cases with a rate, most of them small, a separate search from other random starts gave one over ten times higher in 1 (2%), by 300,000 times, and over ten times lower in 2.", "DFT refines only the potential's lowest saddle for a stage, unless that fails. ", "No site's model was checked against a measurement on a surface. So a small difference between two sites may be chance."], "molecules": {"HfCpCl3": {"spin": "singlet", "reacting_bonds": ["Hf–Cl 2.35 Å, order 1.10"], "charges_e": ["Hf +0.56"], "dipole_D": 4.32, "symmetry_number": 1}, "Si(CH3)(OSiH3)3": {"spin": "singlet", "reacting_bonds": ["Si–C 1.84 Å, order 1.22"], "charges_e": ["Si +0.57"], "dipole_D": 0.15, "symmetry_number": 3}, "Hf(CH3)CpCl2": {"spin": "singlet", "reacting_bonds": ["Hf–C 2.20 Å, order 1.08"], "charges_e": ["Hf +0.59"], "dipole_D": 3.59, "symmetry_number": 1}, "SiCl(OSiH3)3": {"spin": "singlet", "reacting_bonds": ["Si–Cl 2.06 Å, order 1.12"], "charges_e": ["Si +0.57"], "dipole_D": 0.12, "symmetry_number": 3}}, "reaction_enthalpy_at_298_K_kJ_mol": {"ωB97M-V": 100.9, "PW6B95-D3(BJ)": 106.2, "PBE0-D3(BJ)": 103.4, "r²SCAN-D4": 101.9, "CCSD(T)": 99.5, "range": "6.7 kJ/mol, 7% of their mean size", "signs": "agree"}, "of_which_zero_point_kJ_mol": -5.7, "reaction_entropy_at_298_K_J_mol_K": 13.6, "ωB97M-V_reaction_free_energy_at_1_bar_kJ_mol": {"100 °C": 96.3, "200 °C": 95.7, "300 °C": 95.1, "400 °C": 94.6}, "paths": [{"whole_spin": "singlet", "tries": 200, "path": "The lowest found. A lower one may exist.", "stages": [{"saddle_between": "the reactants' complex and the products' complex, by descents in DFT", "imaginary_mode_cm-1": "161i", "enthalpy_over_the_free_reactants_at_298_K_kJ_mol": {"ωB97M-V": 145.3, "PW6B95-D3(BJ)": 137.0, "PBE0-D3(BJ)": 153.8, "r²SCAN-D4": 162.8, "range": "25.8 kJ/mol, 17% of their mean size", "signs": "agree"}, "of_which_zero_point_kJ_mol": 7.4, "entropy_at_298_K_J_mol_K": -251.7, "parting": ["Hf–Cl 3.06 Å, order 0.20", "Si–C 2.43 Å, order 0.38"], "forming": ["Hf–C 2.35 Å, order 0.75", "Si–Cl 2.07 Å, order 1.04"], "other_bonds_between_the_two": ["Hf–Si 3.02 Å, order 0.13", "Hf–O 2.27 Å, order 0.31"], "charge_on_the_first_reactants_atoms_e": 0.08, "structure_Å": "Hf 0.00 0.00 0.00; C -1.45 -1.21 -1.62; H -1.08 -1.30 -2.64; C -2.20 -0.12 -1.11; H -2.49 0.78 -1.66; C -2.45 -0.36 0.27; H -2.98 0.31 0.95; C -1.84 -1.59 0.61; H -1.84 -2.06 1.60; C -1.23 -2.12 -0.56; H -0.68 -3.05 -0.62; Cl -0.59 2.14 0.97; Cl 0.89 0.94 -2.01; Cl 2.72 1.04 0.94; C 1.68 -1.64 0.06; H 1.43 -1.63 -1.02; H 1.42 -2.64 0.43; H 2.77 -1.56 0.03; Si 2.05 -0.48 2.17; O 2.31 0.25 3.64; Si 2.99 1.63 4.22; H 2.27 2.82 3.71; H 2.88 1.57 5.70; H 4.42 1.70 3.82; O 0.38 -0.41 2.20; Si -0.49 0.17 3.54; H -0.23 -0.78 4.64; H -0.12 1.54 3.92; H -1.91 0.09 3.15; O 2.83 -1.87 2.42; Si 3.63 -2.36 3.79; H 4.21 -3.69 3.47; H 4.71 -1.41 4.14; H 2.68 -2.49 4.92"}]}], "rates": {"°C": [100, 200, 300, 400], "log10_rate_constant_cm3_per_molecule_and_s": {"ωB97M-V": [-39.8, -35.3, -32.2, -30.1], "PW6B95-D3(BJ)": [-38.7, -34.4, -31.5, -29.4], "PBE0-D3(BJ)": [-41.0, -36.2, -33.0, -30.7], "r²SCAN-D4": [-42.3, -37.2, -33.8, -31.4], "range": [3.6, 2.8, 2.3, 2.0]}, "ωB97M-V_log10_chance_per_collision": [-30.1, -25.6, -22.6, -20.5], "ωB97M-V_limited_at_300_°C_by": "a saddle", "ωB97M-V_tunnelling_factor_at_the_highest_saddle": [1.0, 1.0, 1.0, 1.0]}, "doubts": ["Some of these results are doubtful; see the notes after them."], "notes_on_the_results": {"doubts": ["The highest saddle is also held by another of the model's groups (Hf–O 2.27 Å, order 0.31). Unless that is a neighbouring group of the site itself, a surface may not offer it, so the saddle may lie too low."]}, "run_times": ["search over shapes, conformers and spins, with the learned potential OrbMol-v2, 4 runs (14 to 20 atoms): 50 to 109 s each on 4 vCPUs (AMD EPYC, Intel Xeon).", "ωB97X-D3(BJ) relaxations and vibrations, and single points in four functionals, in PySCF, 2 runs (14 to 17 atoms): 1,043 to 1,459 s each on 8 vCPUs (AMD EPYC).", "ωB97X-D3(BJ) relaxations and vibrations, and single points in four functionals, in PySCF, 2 runs (17 to 20 atoms): 697 to 846 s each on 16 vCPUs (AMD EPYC).", "search for a reaction's path, with the learned potential OrbMol-v2, 2 runs (34 atoms): 1,822 to 2,205 s each on 16 vCPUs (AMD EPYC).", "ωB97X-D3(BJ) saddle search and vibrations, and single points in four functionals, in PySCF (34 atoms): 16,953 s on 32 vCPUs (AMD EPYC).", "CCSD(T) in a triple-zeta basis, and MP2 in that and a quadruple-zeta one, in PySCF, 4 runs (14 to 20 atoms): 2,468 to 6,911 s each on 32 vCPUs (AMD EPYC, Intel Xeon)."]}